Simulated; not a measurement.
{"material": "Fm-3m Fe₃Al(110) on Fd-3m MgAl₂O₄(110)", "family": "metals on semiconductors and insulators", "design": {"substrate": "MgAl2O4", "film": "Fe3Al", "fit": 1}, "method": "One abrupt interface between two stoichiometric slabs in vacuum, at 0 K, with the film strained to the substrate. Indices are on the axes of each space group's standard setting. Each crystal was relaxed beforehand in r²SCAN+rVV10 in VASP. The learned potential PET-MAD ranked its faces and endings, and with D3 chose the arrangement, and but for magnetic metals and some other magnets set the film's thinning and inner displacements and each slab's far face, which DFT holds as they are. r²SCAN+rVV10 in our DFT code (PAW, 480 eV, dipole correction) relaxed up to 6 Å on each side of the interface, and the same atoms of each slab alone, for up to three pairs of endings. The values are those of the pair with the highest work of separation less the cost of its two cuts, which is the potential's less what the bare slabs gain in DFT. Band edges are those of the unstrained bulk crystals in HSE06, plus any spin–orbit shift from r²SCAN in VASP, lined up by the atoms' potentials in each slab's middle, and followed to the interface along any field there.", "check_against_measurements": {"summary": "The barriers were compared with published measurements on 249 pairs, whatever face was measured and with a pair's two barriers related by its measured gap, and were 0.45 eV off for electrons and 0.53 for holes (root mean square), with the largest misses on wide gaps. Their differences between two substrates under one metal beat predicting none, though for electrons only narrowly without the gaps of over 5 eV, but those between two metals on one substrate didn't: they were 0.44 eV off against 0.38, though 70% of those measured at 0.2 eV or more had the right sign. The works were compared with those of 62 pairs, mostly from liquid drops on ceramics or glass and then raised by 28% (the median by which the solid metals' calculated surface energies exceed their liquids' measured surface tensions), and were 0.76 J/m² too high on average, most of all on nitrides, SiC and diamond, and their differences were worse than predicting none (1.04 against 0.54 J/m²). The dipole is unchecked. Where two metals' barriers were calculated to differ by 0.65 eV or more, the measured difference was typically a third of that, so a ranking of metals is the calculation's, and may not hold in real contacts. The 25 electron barriers that were calculated at 0.6 eV or less, with 1.5 eV or more for holes, were 0.5 eV too low on average. About a fifth of the library was added after this comparison: most of its magnets, ordered alloys and semimetals, every crystal of over 24 atoms, and those with Pr, Nd or a noble gas. Eleven electron barriers with those metals, seven of them Cr's, were then 0.77 eV off, or 0.43 without Cr on BN, which was 2.2 eV too low. Three more were stopped unfinished.", "properties": {"electron barrier": {"bar": "missed, with an error in a change of substrate of 0.63 eV, against a bar of 0.40 and 1.31 for predicting no change", "least_change_taken_as_resolved": "0.65 eV"}, "hole barrier": {"bar": "missed, with an error in a change of substrate of 0.80 eV, against a bar of 0.40 and 1.71 for predicting no change", "least_change_taken_as_resolved": "0.8 eV"}}, "failed": {"a barrier's change between two metals on one substrate": "an error of 0.44 eV, against a bar of 0.40 and 0.38 for predicting no change", "work of separation": "an error in a change of 1.04 J/m², against a bar of 0.45 and 0.54 for predicting no change"}}, "known_limit": "Against measurements of liquid metals on crystals with a gap, this method's works of separation did worse than predicting no change. They are those of ideal, clean faces, and can be many times the measured ones, above all on diamond, SiC and nitrides. Our DFT code often warns that a k-mesh, which is shifted off Γ, lacks the crystal's symmetry. For 107 bulk crystals with that warning, the HSE06 gaps were within 0.1 eV of VASP's. Its effect on the slabs is untested.", "warnings": ["r²SCAN often makes a magnetic metal's moments too large, as it may Fe₃Al's.", "Nothing tests how far the two crystals would react in time, or whether this interface could be grown. Other faces, endings or oxygen contents can give very different values."], "caution": "Some of these results are doubtful; see the notes after them.", "substrate": {"formula": "MgAl2O4", "space_group": "Fd-3m", "lattice_lengths_A": [8.062, 8.062, 8.062], "face": "(110)", "cells_in_the_ending": 1, "outer_planes_before_relaxing": "AlO, O at 0.3 Å, Mg₂Al₂O₄ at 1.6 Å, Al₂O₂ at 2.9 Å (the cut goes through a plane of Al₂O₂, and leaves it partly filled, with AlO)", "on_the_relaxed_bare_face": "each element's outermost atom lies at a depth of 0.0 Å for O, 0.3 Å for Al and 1.2 Å for Mg", "hse06_gap_eV": 7.27, "r2scan_rvv10_gap_without_spin_orbit_coupling_eV": 6.22, "spin_orbit_coupling_included": false, "bare_ionisation_energy_eV": 8.0, "bare_electron_affinity_eV": 0.73}, "film": {"formula": "Fe3Al", "space_group": "Fm-3m", "lattice_lengths_A": [5.755, 5.755, 5.755], "face": "(110)", "cells_in_the_ending": 1, "outer_planes_before_relaxing": "Fe₃Al, Fe₃Al at 2.0 Å", "on_the_relaxed_bare_face": "each element's outermost atom lies at a depth of 0.0 Å for Al and 0.0 Å for Fe", "note": "The lattice lengths are the unstrained crystal's, and the bare levels the strained film's.", "bare_work_function_eV": 4.86}, "fit": "2 cells of Fe₃Al(110) on 1 of MgAl₂O₄(110), with [001] along [1-10], in 46.0 Å² and 146 atoms; the film is strained by −0.9% and −0.9% in the plane and +1.0% along its normal", "values": {"electron_barrier_eV": 2.89, "hole_barrier_eV": 4.38, "work_of_separation_J_per_m2": 1.51, "shortest_distance_across_A": 2.02, "interface_dipole_eV": 1.24}, "standard_errors": {}, "definitions": {"electron_barrier_eV": "The substrate's conduction edge less the Fermi level.", "hole_barrier_eV": "The Fermi level less the substrate's valence edge.", "work_of_separation_J_per_m2": "The energy to part the interface into two relaxed slabs, with the film still strained.", "shortest_distance_across_A": "The shortest distance between an atom of the substrate and one of the film.", "interface_dipole_eV": "How far joining raises the film's levels against the substrate's, from where a common vacuum level puts them."}, "search": ["the learned potential PET-MAD, with D3's dispersion, relaxed 32 placings, and has a work of separation of 1.87 J/m² for this one", "MgAl₂O₄ ends, before relaxing and in one cell of its face, in AlO, O at 0.3 Å, Mg₂Al₂O₄ at 1.6 Å, Al₂O₂ at 2.9 Å (the cut goes through a plane of Al₂O₂, and leaves it partly filled, with AlO)", "Fe₃Al ends, before relaxing and in one cell of its face, in Fe₃Al, Fe₃Al at 2.0 Å", "the potential has no spin, and was given Cr in place of Fe", "in the search, magnetic Fe₃Al kept its bulk's structure throughout"], "other_endings": [], "bonding": "shortest distance across 2.02 Å (Fe–O, the film's atom first); contacts within 1.17 times their covalent radii and 0.7 Å of both atoms' shortest: Fe–O 13.1 per nm² at 2.02–2.30 Å, Fe–Al 6.5 per nm² at 2.36–2.60 Å", "magnetism": ["bulk Fe₃Al is ferromagnetic, with 2.6 µB on Fe and 7.3 µB for each formula unit, which came lowest from 10 collinear starts in VASP's r²SCAN before it was relaxed, by 131 meV for each magnetic atom; longer and non-collinear orders weren't tried, and the real crystal's may differ", "in our DFT code's spheres, which differ from VASP's, its magnetic atoms nearest the interface have 2.6 to 2.8 µB on Fe, against 2.7 to 2.9 µB on Fe at the bare face; inside the slab they have 2.5 to 2.6 µB on Fe", "with spins started as in the bulk, the joined cell has 89.6 µB, and its parts 90.2"], "moments_of_the_structures_atoms_bohr_magnetons": [0.0, 0.0, 0.0, -0.0, -0.0, -0.0, 0.0, -0.0, -0.0, 0.0, 0.0, -0.0, 0.0, -0.0, -0.0, -0.0, 0.0, 0.0, 0.0, -0.0, -0.0, 0.0, 0.0, 0.0, 0.0, 0.0, 0.0, -0.0, 0.0, 0.0, 0.0, 0.0, -0.0, -0.0, -0.0, 0.0, 0.0, 0.0, 0.0, 0.0, -0.0, 0.0, -0.0, 0.0, 0.0, -0.0, -0.0, -0.0, -0.0, 0.0, 0.0, 0.0, 0.0, 0.0, 0.0, -0.0, 0.0, 0.0, 0.0, 0.0, 0.0, 0.0, 0.0, 0.0, 0.0, 0.0, 0.0, 0.0, -0.0, 0.0, 0.0, 0.0, -0.0, -0.0, 0.0, 0.0, 0.0, 0.0, -0.0, 0.0, -0.0, -0.0, 0.0, -0.0, 0.0, -0.0, 0.0, 0.0, -0.01, -0.0, -0.0, -0.01, 0.01, -0.01, 0.01, 0.07, -0.02, 0.08, 2.83, 2.83, 2.83, -0.13, 2.63, 2.53, 2.53, -0.11, 2.61, 2.54, 2.54, -0.11, 2.59, 2.54, 2.54, -0.11, 2.64, 2.47, 2.47, -0.11, 2.57, 2.63, 2.63, -0.09, 2.83, 2.83, 2.83, -0.13, 2.62, 2.53, 2.53, -0.11, 2.64, 2.54, 2.54, -0.11, 2.6, 2.62, 2.62, -0.12, 2.73, 2.53, 2.53, -0.11, 2.68, 2.83, 2.83, -0.12], "structure": {"cell_A": [[5.7, 0.0, 0.0], [0.0, 8.062, 0.0], [0.0, 0.0, 46.08]], "symbols": "O Al O Mg Mg Al Al O O O O O O Al Al O O Mg Mg Al Al O O O O O O Al Al O O Mg Mg Al Al O O O O O O Al Al O O Mg Mg Al Al O O O O O O Al Al O O Mg Mg Al Al O O O O O O Al Al O O Mg Mg Al Al O O O O O O Al Al O O Mg Mg Al Al O O O O O Al O Fe Fe Fe Al Fe Fe Fe Al Fe Fe Fe Al Fe Fe Fe Al Fe Fe Fe Al Fe Fe Fe Al Fe Fe Fe Al Fe Fe Fe Al Fe Fe Fe Al Fe Fe Fe Al Fe Fe Fe Al Fe Fe Fe Al", "substrate_atoms": 98, "positions_from_the_learned_potential_A": [[3.7, 4.55, 7.11], [3.01, 3.0, 7.44], [2.93, 1.2, 7.31], [2.95, 5.98, 8.31], [5.48, 4.13, 8.36], [1.57, 0.89, 8.59], [4.17, 0.88, 8.73], [4.21, 2.74, 8.77], [4.38, 7.2, 8.62], [1.48, 2.97, 8.37], [1.4, 7.17, 8.52], [2.78, 1.15, 9.93], [0.07, 0.91, 9.65], [0.06, 6.99, 9.8], [2.87, 3.04, 10.08], [2.86, 4.9, 10.06], [0.0, 5.12, 10.03], [0.01, 1.99, 11.31], [2.85, 7.97, 11.42], [4.29, 5.06, 11.35], [1.42, 5.05, 11.34], [1.26, 6.92, 11.34], [1.56, 3.14, 11.37], [4.46, 6.94, 11.36], [4.14, 3.13, 11.42], [5.7, 5.15, 12.62], [2.85, 4.93, 12.62], [2.85, 3.02, 12.78], [5.7, 7.05, 12.78], [0.0, 0.9, 12.93], [2.85, 1.12, 12.93], [2.85, 6.05, 14.2], [5.7, 4.03, 14.2], [1.43, 1.01, 14.2], [4.28, 1.01, 14.2], [4.12, 2.91, 14.2], [4.43, 7.16, 14.2], [1.58, 2.91, 14.2], [1.27, 7.16, 14.2], [2.85, 1.12, 15.47], [5.7, 0.9, 15.47], [0.0, 7.05, 15.63], [2.85, 3.02, 15.63], [2.85, 4.93, 15.78], [5.7, 5.15, 15.78], [5.7, 2.02, 17.05], [2.85, 0.0, 17.05], [4.28, 5.04, 17.05], [1.43, 5.04, 17.05], [1.27, 6.95, 17.05], [1.58, 3.13, 17.05], [4.43, 6.95, 17.05], [4.12, 3.13, 17.05], [0.0, 5.15, 18.32], [2.85, 4.93, 18.32], [2.85, 3.02, 18.48], [0.0, 7.05, 18.48], [5.7, 0.9, 18.63], [2.85, 1.12, 18.63], [2.85, 6.05, 19.9], [0.0, 4.03, 19.9], [1.43, 1.01, 19.9], [4.28, 1.01, 19.9], [4.12, 2.91, 19.9], [4.43, 7.16, 19.9], [1.58, 2.91, 19.9], [1.27, 7.16, 19.9], [2.85, 1.12, 21.17], [0.0, 0.9, 21.17], [0.0, 7.05, 21.33], [2.85, 3.02, 21.33], [2.85, 4.93, 21.48], [0.0, 5.15, 21.48], [5.7, 2.02, 22.75], [2.85, 7.98, 22.68], [4.29, 5.05, 22.76], [1.42, 5.05, 22.76], [1.25, 6.93, 22.76], [1.57, 3.14, 22.71], [4.45, 6.93, 22.76], [4.13, 3.14, 22.71], [5.7, 5.1, 24.1], [2.85, 4.92, 24.05], [2.85, 3.04, 24.04], [0.0, 6.98, 24.28], [0.0, 0.95, 24.41], [2.85, 1.14, 24.19], [2.85, 6.09, 25.66], [5.7, 4.03, 25.82], [1.51, 0.92, 25.43], [4.19, 0.93, 25.43], [4.15, 2.86, 25.47], [4.36, 7.22, 25.51], [1.55, 2.86, 25.47], [1.34, 7.22, 25.51], [2.85, 1.08, 26.8], [2.85, 3.06, 26.68], [2.87, 4.78, 27.19], [0.01, 3.96, 38.97], [1.43, 1.94, 38.97], [4.28, 1.94, 38.97], [2.86, 3.96, 38.97], [2.86, 1.94, 36.92], [4.28, 3.96, 36.92], [1.43, 3.96, 36.92], [0.01, 1.94, 36.92], [0.01, 3.96, 34.86], [1.43, 1.94, 34.86], [4.28, 1.94, 34.86], [2.86, 3.96, 34.86], [2.86, 1.94, 32.8], [4.28, 3.96, 32.8], [1.43, 3.96, 32.8], [0.01, 1.94, 32.8], [0.01, 3.96, 30.75], [1.43, 1.94, 30.75], [4.28, 1.94, 30.75], [2.86, 3.96, 30.75], [2.86, 1.94, 28.69], [4.28, 3.96, 28.69], [1.43, 3.96, 28.69], [0.01, 1.94, 28.69], [0.01, 7.99, 38.97], [1.43, 5.98, 38.97], [4.28, 5.98, 38.97], [2.86, 7.99, 38.97], [2.86, 5.98, 36.92], [4.28, 7.99, 36.92], [1.43, 7.99, 36.92], [0.01, 5.98, 36.92], [0.01, 7.99, 34.86], [1.43, 5.98, 34.86], [4.28, 5.98, 34.86], [2.86, 7.99, 34.86], [2.86, 5.98, 32.8], [4.28, 7.99, 32.8], [1.43, 7.99, 32.8], [0.01, 5.98, 32.8], [0.01, 7.99, 30.75], [1.43, 5.98, 30.75], [4.28, 5.98, 30.75], [2.86, 7.99, 30.75], [2.86, 5.98, 28.69], [4.28, 7.99, 28.69], [1.43, 7.99, 28.69], [0.01, 5.98, 28.69]], "relaxed_positions_A": [[3.7, 4.55, 7.11], [3.01, 3.0, 7.44], [2.93, 1.2, 7.31], [2.95, 5.98, 8.31], [5.48, 4.13, 8.36], [1.57, 0.89, 8.59], [4.17, 0.88, 8.73], [4.21, 2.74, 8.77], [4.38, 7.2, 8.62], [1.48, 2.97, 8.37], [1.4, 7.17, 8.52], [2.78, 1.15, 9.93], [0.07, 0.91, 9.65], [0.06, 6.99, 9.8], [2.87, 3.04, 10.08], [2.86, 4.9, 10.06], [0.0, 5.12, 10.03], [0.01, 1.99, 11.31], [2.85, 7.97, 11.42], [4.29, 5.06, 11.35], [1.42, 5.05, 11.34], [1.26, 6.92, 11.34], [1.56, 3.14, 11.37], [4.46, 6.94, 11.36], [4.14, 3.13, 11.42], [5.7, 5.15, 12.62], [2.85, 4.93, 12.62], [2.85, 3.02, 12.78], [5.7, 7.05, 12.78], [0.0, 0.9, 12.93], [2.85, 1.12, 12.93], [2.85, 6.05, 14.2], [5.7, 4.03, 14.2], [1.43, 1.01, 14.2], [4.28, 1.01, 14.2], [4.12, 2.91, 14.2], [4.43, 7.16, 14.2], [1.58, 2.91, 14.2], [1.27, 7.16, 14.2], [2.85, 1.12, 15.47], [5.7, 0.9, 15.47], [0.0, 7.05, 15.63], [2.85, 3.02, 15.63], [2.85, 4.93, 15.78], [5.7, 5.15, 15.78], [5.7, 2.02, 17.05], [2.85, 0.0, 17.05], [4.28, 5.04, 17.05], [1.43, 5.04, 17.05], [1.27, 6.95, 17.05], [1.58, 3.13, 17.05], [4.43, 6.95, 17.05], [4.12, 3.13, 17.05], [0.0, 5.15, 18.32], [2.85, 4.93, 18.32], [2.85, 3.02, 18.48], [0.0, 7.05, 18.48], [5.7, 0.9, 18.63], [2.85, 1.12, 18.63], [2.85, 6.05, 19.9], [0.0, 4.03, 19.9], [1.43, 1.01, 19.9], [4.28, 1.01, 19.9], [4.12, 2.91, 19.9], [4.43, 7.16, 19.9], [1.58, 2.91, 19.9], [1.27, 7.16, 19.9], [2.85, 1.12, 21.17], [0.0, 0.9, 21.17], [0.0, 7.05, 21.33], [2.85, 3.02, 21.33], [2.85, 4.93, 21.48], [0.0, 5.15, 21.48], [5.7, 2.02, 22.76], [2.85, 7.99, 22.7], [4.28, 5.05, 22.77], [1.42, 5.05, 22.77], [1.25, 6.93, 22.76], [1.57, 3.14, 22.72], [4.45, 6.93, 22.76], [4.13, 3.14, 22.72], [5.7, 5.11, 24.1], [2.85, 4.93, 24.04], [2.85, 3.04, 24.08], [-0.0, 7.0, 24.29], [-0.0, 0.94, 24.39], [2.85, 1.14, 24.2], [2.85, 6.09, 25.66], [5.7, 4.03, 25.81], [1.5, 0.94, 25.44], [4.2, 0.94, 25.44], [4.14, 2.86, 25.51], [4.36, 7.23, 25.52], [1.56, 2.86, 25.51], [1.34, 7.23, 25.52], [2.85, 1.06, 26.83], [2.85, 3.05, 26.78], [2.85, 4.82, 27.15], [-0.0, 3.49, 38.9], [1.42, 1.47, 38.9], [4.27, 1.47, 38.9], [2.85, 3.49, 38.9], [2.85, 1.47, 36.84], [4.27, 3.49, 36.84], [1.42, 3.49, 36.84], [-0.0, 1.47, 36.84], [-0.0, 3.49, 34.79], [1.42, 1.47, 34.79], [4.27, 1.47, 34.79], [2.85, 3.49, 34.79], [2.85, 1.71, 32.75], [4.27, 3.72, 32.75], [1.43, 3.72, 32.75], [-0.0, 1.69, 32.77], [-0.0, 3.98, 30.71], [1.4, 1.96, 30.76], [4.3, 1.97, 30.76], [2.85, 3.98, 30.7], [2.85, 2.0, 28.9], [4.37, 4.03, 28.65], [1.33, 4.03, 28.65], [-0.0, 1.99, 28.64], [-0.0, 7.52, 38.9], [1.42, 5.5, 38.9], [4.27, 5.5, 38.9], [2.85, 7.52, 38.9], [2.85, 5.5, 36.84], [4.27, 7.52, 36.84], [1.42, 7.52, 36.84], [-0.0, 5.5, 36.84], [-0.0, 7.52, 34.79], [1.42, 5.5, 34.79], [4.27, 5.5, 34.79], [2.85, 7.52, 34.79], [2.85, 5.72, 32.75], [4.25, 7.75, 32.65], [1.45, 7.75, 32.65], [-0.0, 5.74, 32.75], [-0.0, 8.03, 30.54], [1.43, 6.01, 30.71], [4.27, 6.01, 30.71], [2.85, 8.02, 30.52], [2.85, 6.05, 28.74], [4.25, 8.05, 28.31], [1.45, 8.05, 28.31], [-0.0, 6.09, 28.65]], "largest_force_eV_per_A": 0.074}, "notes_on_the_results": {"warnings": ["MgAl₂O₄'s bare levels, and so the dipole, are those of its partly filled plane, and may be far from a real surface's. So may the line-up, where the crystals hardly bond."]}, "run_times": ["structure search with the learned potential PET-MAD and D3 (146 atoms): 498 s on 16 vCPUs (AMD EPYC).", "r²SCAN+rVV10 potentials and edges of a bulk crystal in our DFT code (14 atoms): 4 s on 16 vCPUs (AMD EPYC).", "HSE06 band edges of a bulk crystal in our DFT code (14 atoms): 11 s on 16 vCPUs (Intel Xeon).", "r²SCAN+rVV10 relaxation of a slab in our DFT code, 4 runs (48 to 146 atoms): 69 to 2,934 s each on 16 vCPUs (AMD EPYC, Intel Xeon).", "r²SCAN+rVV10 single point of a slab in our DFT code (146 atoms): 326 s on 60 vCPUs (Intel Xeon).", "r²SCAN+rVV10 single point of a slab in our DFT code, 2 runs (48 to 98 atoms): 53 to 73 s each on 16 vCPUs (AMD EPYC)."]}